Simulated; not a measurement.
{"material": "I4₁/a BaAu₂O₄(112) on Pnma Ca₃AsN(100)", "family": "junctions of semiconductors and insulators", "design": {"substrate": "Ca3AsN", "film": "BaAu2O4", "fit": 1}, "method": "One abrupt interface between two stoichiometric slabs in vacuum, at 0 K, with the film strained to the substrate. Each crystal was relaxed beforehand in r²SCAN+rVV10 in VASP. The learned potential PET-MAD ranked its faces and endings, and with D3 chose the arrangement, and but for a ferromagnet set the film's thinning and inner displacements and each slab's far face, which DFT holds as they are. r²SCAN+rVV10 in our DFT code (PAW, 480 eV, dipole correction) relaxed up to 6 Å on each side of the interface, and the same atoms of each slab alone, for up to three pairs of endings. The values are those of the pair with the highest work of separation less what its two cuts cost in the potential. Band edges are those of the unstrained bulk crystals in HSE06, plus any spin–orbit shift from r²SCAN in VASP, lined up by the atoms' potentials in each slab's middle, and followed to the interface along any field there.", "check_against_measurements": {"summary": "The valence offsets were compared with published measurements on 103 pairs, whatever face was measured, and the conduction offsets on 40, many of them derived from measured gaps. They were 0.91 and 0.93 eV off (root mean square). Half of the valence offsets were within 0.38 eV, but 19 missed by over 1 eV, and the worst by 3.9 eV. Sorted afterwards, those with a face that is said to be made neutral by a partly filled plane, or with a warning of a field, did no better than predicting no change, and those with a gap of over 6 eV were about 1.2 eV off. The work and the dipole are unchecked. About a fifth of the library was added after this comparison: most of its magnets, ordered alloys and semimetals, every crystal of over 24 atoms, and those with Pr, Nd or a noble gas.", "properties": {"valence offset": {"bar": "missed, with a mean error in a change of 0.92 eV, against a bar of 0.35 and 1.76 for predicting no change", "least_change_taken_as_resolved": "0.95 eV"}, "conduction offset": {"bar": "missed, with a mean error in a change of 0.70 eV, against a bar of 0.35 and 1.42 for predicting no change", "least_change_taken_as_resolved": "0.95 eV"}}}, "warnings": ["Nothing tests whether the two crystals would react, or whether this interface could be grown. Other faces, endings or oxygen contents can give very different values."], "caution": "Some of these results are doubtful; see the notes after them.", "substrate": {"formula": "Ca3AsN", "space_group": "Pnma", "lattice_lengths_A": [6.69, 9.496, 6.699], "face": "(100)", "cells_in_the_ending": 1, "outer_planes_before_relaxing": "Ca₂, Ca₂As₂N₂ at 1.5 Å, Ca₂ at 2.9 Å", "hse06_gap_eV": 1.63, "spin_orbit_coupling_included": true, "bare_ionisation_energy_eV": 2.22, "bare_electron_affinity_eV": 0.59}, "film": {"formula": "BaAu2O4", "space_group": "I4_1/a", "lattice_lengths_A": [6.426, 6.426, 10.284], "face": "(112)", "cells_in_the_ending": 1, "outer_planes_before_relaxing": "AuO, O at 0.6 Å, O at 1.0 Å, Ba₂Au₂O₂ at 1.7 Å", "hse06_gap_eV": 3.01, "spin_orbit_coupling_included": true, "bare_ionisation_energy_eV": 6.94, "bare_electron_affinity_eV": 3.93}, "fit": "1 cell of BaAu₂O₄(112) on 1 of Ca₃AsN(100), with [11-1] along [001], in 63.6 Å² and 154 atoms; the film is strained by +4.5% and −2.4% in the plane and −0.5% along its normal", "values": {"valence_offset_eV": -1.36, "conduction_offset_eV": 0.01, "work_of_separation_J_per_m2": 2.85, "shortest_distance_across_A": 1.86, "interface_dipole_eV": 3.35, "alignment": "between types I and II, as the two conduction edges are nearly level"}, "standard_errors": {}, "definitions": {"valence_offset_eV": "The film's valence edge less the substrate's.", "conduction_offset_eV": "The film's conduction edge less the substrate's.", "work_of_separation_J_per_m2": "The energy to part the interface into two relaxed slabs, with the film still strained.", "shortest_distance_across_A": "The shortest distance between an atom of the substrate and one of the film.", "interface_dipole_eV": "How far joining raises the film's levels against the substrate's, from where a common vacuum level puts them."}, "search": ["the learned potential PET-MAD, with D3's dispersion, relaxed 48 placings of 2 pairs of endings, and has a work of separation of 2.98 J/m² for this one", "Ca₃AsN ends, before relaxing and in one cell of its face, in Ca₂, Ca₂As₂N₂ at 1.5 Å, Ca₂ at 2.9 Å", "BaAu₂O₄ ends, before relaxing and in one cell of its face, in AuO, O at 0.6 Å, O at 1.0 Å, Ba₂Au₂O₂ at 1.7 Å"], "other_endings": ["in the same DFT with Ca₃AsN ending in Ca, Ca at 0.4 Å, Ca₂As₂N₂ at 1.9 Å, which ranks 0.28 J/m² behind: valence offset −1.76 eV, conduction offset −0.38 eV, dipole +2.95 eV and work of separation 2.65 J/m²"], "bonding": "shortest distance across 1.86 Å (O–As, the film's atom first); contacts within 1.17 times their covalent radii and 0.7 Å of both atoms' shortest: O–As 1.6 per nm² at 1.86 Å, Au–N 1.6 per nm² at 2.04 Å, O–Ca 11.0 per nm² at 2.17–2.51 Å", "structure": {"cell_A": [[6.699, 0.0, 0.0], [0.0, 9.496, 0.0], [0.0, 0.0, 57.6]], "symbols": "Ca Ca As Ca N N Ca As Ca Ca Ca Ca As Ca N N Ca As Ca Ca Ca Ca As Ca N N Ca As Ca Ca Ca Ca As Ca N N Ca As Ca Ca Ca Ca As Ca N N Ca As Ca Ca Ca Ca As Ca N N Ca As Ca Ca Ca Ca As Ca N N Ca As Ca Ca Au O O O O Ba Ba Au Au O O O O Au Au O O O O Ba Ba Au Au O O O O Au Au O O O O Ba Ba Au Au O O O O Au Au O O O O Ba Ba Au Au O O O O Au Au O O O O Ba Ba Au Au O O O O Au Au O O O O Ba Ba Au Au O O O O Au", "substrate_atoms": 70, "positions_from_the_learned_potential_A": [[1.33, 4.79, 7.08], [1.33, 9.46, 7.08], [0.2, 2.38, 8.38], [3.67, 7.12, 8.2], [3.22, 4.78, 8.24], [3.22, 9.46, 8.24], [3.41, 2.37, 8.28], [0.13, 7.13, 8.45], [5.29, 4.64, 9.59], [5.29, 0.1, 9.59], [1.94, 4.88, 10.2], [1.94, 9.36, 10.2], [3.4, 2.38, 11.5], [6.47, 7.12, 11.57], [6.69, 4.75, 11.58], [6.69, 9.49, 11.58], [0.19, 2.37, 11.57], [3.36, 7.12, 11.69], [4.82, 4.58, 13.03], [4.82, 0.17, 13.03], [1.48, 4.92, 13.42], [1.48, 9.33, 13.42], [6.69, 2.37, 14.81], [3.58, 7.12, 14.87], [3.35, 4.75, 14.9], [3.35, 0.0, 14.9], [3.12, 2.37, 14.93], [0.01, 7.12, 14.98], [5.22, 4.58, 16.37], [5.22, 0.17, 16.37], [1.87, 4.92, 16.77], [1.87, 9.33, 16.77], [3.36, 2.37, 18.16], [6.47, 7.12, 18.21], [0.0, 4.75, 18.24], [0.0, 0.0, 18.24], [0.23, 2.37, 18.27], [3.34, 7.12, 18.33], [4.82, 4.58, 19.72], [4.82, 0.17, 19.72], [1.48, 4.92, 20.11], [1.48, 9.33, 20.11], [6.69, 2.37, 21.5], [3.58, 7.12, 21.56], [3.35, 4.75, 21.59], [3.35, 0.0, 21.59], [3.12, 2.37, 21.62], [0.01, 7.12, 21.67], [5.22, 4.58, 23.06], [5.22, 0.17, 23.06], [1.87, 4.92, 23.46], [1.87, 9.33, 23.46], [3.41, 2.37, 24.61], [6.42, 7.13, 25.0], [0.01, 4.75, 24.85], [0.04, 0.0, 24.89], [0.31, 2.37, 24.78], [3.29, 7.11, 25.0], [4.81, 4.39, 26.36], [4.89, 0.43, 26.52], [1.59, 4.76, 26.85], [1.58, 9.49, 26.89], [0.01, 2.42, 27.66], [3.75, 7.31, 28.36], [3.49, 4.6, 28.3], [3.52, 0.14, 28.37], [2.51, 2.12, 29.21], [0.06, 7.12, 28.06], [5.65, 4.53, 29.36], [5.57, 0.64, 30.03], [0.51, 0.01, 49.96], [4.91, 3.48, 49.69], [5.65, 8.43, 50.52], [0.83, 6.3, 49.78], [3.77, 3.82, 48.97], [0.8, 3.72, 49.01], [4.28, 1.0, 48.95], [5.77, 7.0, 49.12], [2.4, 7.13, 48.88], [1.73, 1.08, 48.77], [4.18, 7.84, 48.23], [5.9, 5.48, 47.78], [6.34, 1.94, 47.22], [4.11, 4.8, 47.22], [0.77, 0.28, 47.14], [1.77, 8.04, 47.1], [2.25, 4.2, 46.71], [3.84, 1.73, 46.26], [6.5, 8.93, 45.6], [3.86, 8.48, 45.51], [0.52, 6.1, 45.56], [2.16, 2.57, 45.55], [5.5, 2.58, 45.53], [4.48, 5.75, 45.46], [0.48, 3.39, 44.78], [2.06, 0.88, 44.45], [2.6, 6.7, 43.83], [0.28, 0.21, 43.82], [3.63, 4.96, 43.82], [4.66, 3.23, 43.82], [5.19, 9.04, 43.2], [0.07, 6.53, 42.87], [2.73, 4.17, 42.22], [0.05, 3.79, 42.12], [3.44, 1.4, 42.14], [5.09, 7.34, 42.13], [1.75, 7.33, 42.13], [0.76, 1.0, 42.05], [3.42, 8.14, 41.39], [5.0, 5.63, 41.06], [5.54, 1.95, 40.45], [3.22, 4.96, 40.44], [6.56, 0.21, 40.44], [0.89, 7.98, 40.43], [1.43, 4.29, 39.81], [3.01, 1.78, 39.49], [5.66, 8.92, 38.83], [2.99, 8.53, 38.74], [6.37, 6.14, 38.75], [1.33, 2.59, 38.74], [4.68, 2.58, 38.74], [3.7, 5.75, 38.66], [6.36, 3.39, 38.0], [1.24, 0.88, 37.67], [1.77, 6.7, 37.06], [6.15, 0.21, 37.05], [2.8, 4.96, 37.05], [3.83, 3.23, 37.04], [4.37, 9.04, 36.42], [5.94, 6.53, 36.1], [1.9, 4.19, 35.4], [5.91, 3.75, 35.34], [2.63, 1.46, 35.42], [4.25, 7.35, 35.37], [0.93, 7.36, 35.37], [6.68, 0.99, 35.29], [2.6, 8.2, 34.66], [4.04, 5.67, 34.26], [4.72, 1.91, 33.8], [2.22, 5.11, 33.63], [5.77, 0.26, 33.67], [0.16, 8.04, 33.64], [0.42, 4.42, 32.96], [2.21, 2.17, 32.87], [4.91, 9.09, 31.95], [2.27, 8.84, 32.07], [5.47, 6.46, 32.22], [0.61, 2.7, 31.89], [3.86, 2.74, 31.9], [2.47, 6.13, 31.91], [5.58, 2.99, 30.88], [0.98, 1.14, 30.67], [5.73, 6.88, 29.56], [2.8, 5.13, 30.14]], "relaxed_positions_A": [[1.33, 4.79, 7.08], [1.33, 9.46, 7.08], [0.2, 2.38, 8.38], [3.67, 7.12, 8.2], [3.22, 4.78, 8.24], [3.22, 9.46, 8.24], [3.41, 2.37, 8.28], [0.13, 7.13, 8.45], [5.29, 4.64, 9.59], [5.29, 0.1, 9.59], [1.94, 4.88, 10.2], [1.94, 9.36, 10.2], [3.4, 2.38, 11.5], [6.47, 7.12, 11.57], [6.69, 4.75, 11.58], [6.69, 9.49, 11.58], [0.19, 2.37, 11.57], [3.36, 7.12, 11.69], [4.82, 4.58, 13.03], [4.82, 0.17, 13.03], [1.48, 4.92, 13.42], [1.48, 9.33, 13.42], [6.69, 2.37, 14.81], [3.58, 7.12, 14.87], [3.35, 4.75, 14.9], [3.35, 0.0, 14.9], [3.12, 2.37, 14.93], [0.01, 7.12, 14.98], [5.22, 4.58, 16.37], [5.22, 0.17, 16.37], [1.87, 4.92, 16.77], [1.87, 9.33, 16.77], [3.36, 2.37, 18.16], [6.47, 7.12, 18.21], [0.0, 4.75, 18.24], [0.0, 0.0, 18.24], [0.23, 2.37, 18.27], [3.34, 7.12, 18.33], [4.82, 4.58, 19.72], [4.82, 0.17, 19.72], [1.48, 4.92, 20.11], [1.48, 9.33, 20.11], [6.69, 2.37, 21.5], [3.58, 7.12, 21.56], [3.35, 4.75, 21.59], [3.35, 0.0, 21.59], [3.12, 2.37, 21.62], [0.01, 7.12, 21.67], [5.22, 4.58, 23.06], [5.22, 0.17, 23.06], [1.87, 4.92, 23.46], [1.87, 9.33, 23.46], [3.38, 2.36, 24.64], [6.42, 7.12, 25.0], [0.01, 4.75, 24.88], [0.03, -0.0, 24.9], [0.28, 2.37, 24.78], [3.29, 7.11, 25.08], [4.8, 4.38, 26.38], [4.9, 0.4, 26.54], [1.58, 4.77, 26.86], [1.6, 9.51, 26.87], [0.0, 2.43, 27.67], [3.73, 7.29, 28.36], [3.49, 4.63, 28.31], [3.51, 0.13, 28.37], [2.51, 2.11, 29.23], [0.06, 7.15, 28.08], [5.67, 4.57, 29.39], [5.58, 0.6, 30.07], [0.5, 0.03, 49.97], [4.9, 3.5, 49.7], [5.65, 8.45, 50.52], [0.83, 6.31, 49.78], [3.76, 3.83, 48.97], [0.79, 3.74, 49.01], [4.27, 1.02, 48.95], [5.76, 7.02, 49.13], [2.39, 7.15, 48.89], [1.73, 1.1, 48.77], [4.18, 7.86, 48.24], [5.89, 5.5, 47.78], [6.33, 1.96, 47.23], [4.1, 4.82, 47.23], [0.76, 0.3, 47.14], [1.76, 8.06, 47.11], [2.24, 4.22, 46.72], [3.83, 1.75, 46.26], [6.5, 8.95, 45.61], [3.85, 8.5, 45.51], [0.52, 6.12, 45.56], [2.15, 2.59, 45.55], [5.49, 2.6, 45.53], [4.47, 5.76, 45.47], [0.48, 3.41, 44.78], [2.05, 0.9, 44.46], [2.59, 6.71, 43.84], [0.27, 0.23, 43.83], [3.62, 4.98, 43.83], [4.65, 3.25, 43.82], [5.18, 9.06, 43.21], [0.06, 6.55, 42.88], [2.72, 4.19, 42.22], [0.05, 3.8, 42.13], [3.43, 1.41, 42.14], [5.09, 7.35, 42.14], [1.74, 7.35, 42.14], [0.76, 1.02, 42.05], [3.41, 8.15, 41.39], [4.99, 5.65, 41.07], [5.53, 1.97, 40.45], [3.21, 4.97, 40.44], [6.56, 0.23, 40.44], [0.89, 7.99, 40.44], [1.42, 4.31, 39.82], [3.0, 1.8, 39.49], [5.66, 8.94, 38.83], [2.98, 8.55, 38.74], [6.37, 6.16, 38.76], [1.33, 2.61, 38.75], [4.68, 2.6, 38.75], [3.7, 5.76, 38.67], [6.35, 3.41, 38.01], [1.23, 0.9, 37.68], [1.77, 6.71, 37.06], [6.15, 0.23, 37.05], [2.8, 4.98, 37.05], [3.82, 3.25, 37.05], [4.36, 9.06, 36.43], [5.94, 6.55, 36.1], [1.88, 4.2, 35.43], [5.91, 3.78, 35.35], [2.63, 1.48, 35.43], [4.25, 7.37, 35.38], [0.92, 7.38, 35.38], [6.68, 1.01, 35.3], [2.59, 8.21, 34.68], [4.04, 5.68, 34.29], [4.73, 1.94, 33.79], [2.21, 5.11, 33.65], [5.76, 0.29, 33.68], [0.15, 8.07, 33.66], [0.42, 4.41, 32.96], [2.21, 2.19, 32.87], [4.91, 9.09, 31.99], [2.27, 8.84, 32.1], [5.47, 6.47, 32.26], [0.61, 2.69, 31.88], [3.86, 2.75, 31.89], [2.48, 6.13, 31.94], [5.58, 2.98, 30.86], [0.99, 1.12, 30.68], [5.69, 6.91, 29.58], [2.82, 5.13, 30.18]], "largest_force_eV_per_A": 0.017}, "notes_on_the_results": {"known_limit": "An outer plane is only partly filled on BaAu₂O₄(112) (which keeps AuO of a plane of Au₂O₂). Such a face's bare levels may be far from a real surface's, and so may the line-up where the crystals hardly bond. The comparison with measurements didn't count these among its partly filled polar planes. The crystals have begun to react or mix, which the values include, where atoms have lost at least half of their shortest bonds to their own crystal and are bonded to the other: 1 O of BaAu₂O₄ (from Au to As) and 1 Au of BaAu₂O₄ (from O to N). Where a line on other endings gives only their values, their warnings weren't printed. Such an ending may have a field, charge in its bands, next to no gap or rearranged atoms, as about half of those in a test of junctions did. Our DFT code often warns that a k-mesh, which is shifted off Γ, lacks the crystal's symmetry. For 107 bulk crystals with that warning, the HSE06 gaps were within 0.1 eV of VASP's. Its effect on the slabs is untested.", "warnings": ["The slab of BaAu₂O₄ carries a field, by which its levels are put 0.16 eV lower at the interface than in its middle. The values are less sure for that.", "Alone, the slab of BaAu₂O₄ has states deep in its gap, as a face that isn't fully reconstructed does. Its bare levels, the dipole and the work may therefore be far from a real surface's.", "The joined cell has next to no gap in r²SCAN, so the offsets depend on how the states there are filled.", "The interface has rearranged, moving an atom of O in BaAu₂O₄ by 2.1 Å. The work includes that, and another search could end elsewhere."]}, "run_times": ["structure search with the learned potential PET-MAD and D3 (154 atoms): 650 s on 16 vCPUs (AMD EPYC).", "r²SCAN+rVV10 potentials and edges of a bulk crystal in our DFT code, 2 runs (14 to 20 atoms): 7 s each on 16 vCPUs (AMD EPYC).", "HSE06 band edges of a bulk crystal in our DFT code (20 atoms): 8 s on 60 vCPUs (AMD EPYC).", "HSE06 band edges of a bulk crystal in our DFT code (14 atoms): 18 s on 16 vCPUs (Intel Xeon).", "r²SCAN+rVV10 relaxation of a slab in our DFT code, 5 runs (70 to 154 atoms): 113 to 896 s each on 16 vCPUs (AMD EPYC, Intel Xeon).", "r²SCAN+rVV10 single point of a slab in our DFT code, 5 runs (70 to 154 atoms): 43 to 299 s each on 16 vCPUs (AMD EPYC)."]}